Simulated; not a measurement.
{"property": "how strain changes a point defect's energies", "host": "wurtzite GaN", "formula": "GaN", "defect": "Fe on a site of Ga paired with Zn on a site of Ga", "symbol": "Fe_Ga–Zn_Ga", "method": "Plane-wave PAW DFT, in a supercell of 300 sites with one k-point at Γ, Gaussian smearing of 0.01 eV and no symmetry, at 0 K and without vibrations, dispersion or spin–orbit coupling. Each charge starts from its own lowest site, structure and spin, which a search of many sites, rebonded shapes and random moves had found in r²SCAN and HSE06, without strain and with an older build. HSE06 relaxed the atoms to 0.005 eV/Å without strain, and to 0.01 at each strain of the series. DD-r²SCAN and r²SCAN each moved the atoms again, without strain. Each method has its own lattice and elastic constants, and its cutoff's middle is 510 eV in HSE06, 570 eV in DD-r²SCAN and 570 eV in r²SCAN. DD-r²SCAN is a dielectric-dependent global hybrid on r²SCAN, whose 18.4% of exact exchange is the inverse of r²SCAN's optical permittivity. G₀W₀ gives only the slope of the host's gap, on r²SCAN's orbitals and lattice and among 6×6×2 k-points, and warned that its gap or screening isn't converged. Each relaxed cell was searched for lower electronic states, with an open shell's net spin held. A strained one starts from the unstrained structure and magnetic order, so another form may come lower under strain. Dipoles come from the stress less the perfect supercell's, averaged over the defect's own symmetry. Charged formation energies have Kumagai and Oba's correction, with r²SCAN's static permittivity and its slope in the strain. Their dipoles take the band edge's own slope, in place of the program's estimated offset.", "known_error": "Against measurements, and as a share of their mean size, HSE06 missed the volumes of 12 dopants in Si, Ge, GaAs and diamond by 20% on average, the pressure shifts of 16 levels in Si, Ge, GaAs and InP by 19%, and the traceless dipoles of 6 defects in Si and diamond by 26%, with every clear sign right. Most of those levels' shifts are largely the band's own. No other host was checked, and so no oxide or nitride.", "definitions": "Strain and stress are positive in tension. The conventional cell's a lies along x and its b in the plane of x and y, and tensors are listed as xx, yy, zz, yz, xz and xy. The elastic dipole is minus the formation energy's slope in the strain, with the atoms' chemical potentials fixed. The relaxation volume is that energy's slope in the pressure, where 1 Å³ is 6.24 meV/GPa. It's the crystal's change of volume at a fixed number of sites. An atom's listed neighbours are only its nearest, and may leave out bonds that are over about a tenth longer. A charged defect's values depend on where its electrons go, and have the Fermi level tied to the valence band's top unless they name the conduction band. Where a strain splits either edge, dipoles and slopes take its mean, while the series takes the highest valence state and the lowest conduction one. Under biaxial strain the crystal is a film on the named plane with a free face, and under uniaxial stress a bar along the named direction with free sides, both by linear elasticity. Slopes are for the printed orientation under each equivalent plane or direction. The series takes at each sign the one that lowers the energy most, as if the defect could turn. Each charge is oriented and turned by itself, so the difference of two charges' printed slopes needn't be a level's. The values hold only for the printed form and its copies under the host's symmetry. Any form on an unlike site or along an unlike bond (basal instead of along c, or the reverse) wasn't strained, though it can lie close in energy and have slopes of the other sign.", "notes": [], "host_crystal": {"space_group": "P6_3mc", "a_b_c_Å": {"HSE06": [3.185, 3.185, 5.178], "DD-r²SCAN": [3.171, 3.171, 5.157], "r²SCAN": [3.184, 3.184, 5.184]}, "volume_per_atom_Å3": {"HSE06": 11.37, "DD-r²SCAN": 11.23, "r²SCAN": 11.38}, "bulk_modulus_GPa": {"HSE06": 199, "DD-r²SCAN": 209, "r²SCAN": 196}, "elastic_constants_in_HSE06_GPa": {"C11": 368, "C12": 134, "C13": 96, "C33": 402, "C44": 101, "C66": 117}, "band_gap_eV": {"HSE06": 3.22, "DD-r²SCAN": 3.81, "r²SCAN": 2.37}, "gap_under_pressure_meV_per_GPa": {"HSE06": 38.6, "DD-r²SCAN": 37.6, "r²SCAN": 35.7, "G₀W₀": 46.2}, "dipole_to_add_per_unit_charge_for_the_conduction_band_in_HSE06_eV": [5.9, 5.9, 11.2, 0.0, 0.0, 0.0]}, "states": [{"charge": 0, "net_spin_μB": 4, "structure_in_HSE06": {"point_group_within_0.04_Å": "1", "in_words": "One Zn has 4 N at 1.99 to 2.12 Å, and lies on a site of Ga, which in the perfect crystal has 4 neighbours at a mean 1.95 Å. One Fe has 4 N at 1.87 to 1.95 Å, and lies on a site of Ga, which in the perfect crystal has 4 neighbours at a mean 1.95 Å. The largest moments, in μB, are 3.74 on Fe, 0.16 on N, 0.16 on N and -0.14 on N.", "nearest_atoms_Å": ["Fe 1.60 -0.02 -0.02", "Zn -1.60 0.02 0.02", "N 0.14 -0.99 -0.68", "N 3.16 -0.95 -0.66", "N 1.61 -0.02 1.93", "N 1.61 1.82 -0.65", "N -1.57 1.89 -0.67", "N -1.57 -0.02 2.02", "N -3.19 -0.98 -0.67"]}, "Bader_charges_and_volumes_in_HSE06": "Zn +1.13 e and 10.5 Å³; Fe +1.60 e and 9.2 Å³; the perfect host's Ga +1.69 e and 9.1 Å³; the perfect host's N -1.69 e and 13.7 Å³", "elastic_dipole_eV": {"HSE06": [-1.4, 4.3, 4.1, 0.2, -0.1, -0.1], "DD-r²SCAN": [-1.2, 4.6, 4.5, 0.2, -0.1, -0.1], "r²SCAN": [-2.4, 3.2, 3.4, 0.1, -0.1, -0.2]}, "relaxation_volume_Å3": {"HSE06": 1.9, "DD-r²SCAN": 2.0, "r²SCAN": 1.1}, "slopes_of_the_formation_energy": {"meV_per_%_of_biaxial_strain": {"(0 0 1)": {"HSE06": -9, "DD-r²SCAN": -12, "r²SCAN": 9}}, "meV_per_%_of_strain_under_uniaxial_stress": {"[1 0 0]": {"HSE06": 35, "DD-r²SCAN": 34, "r²SCAN": 40}, "[1 1 0]": {"HSE06": -20, "DD-r²SCAN": -22, "r²SCAN": -13}, "[0 1 0]": {"HSE06": -23, "DD-r²SCAN": -25, "r²SCAN": -18}}}}, {"charge": -1, "net_spin_μB": 5, "structure_in_HSE06": {"point_group_within_0.04_Å": "m", "in_words": "One Fe has 4 N at 1.92 to 1.98 Å, and lies on a site of Ga, which in the perfect crystal has 4 neighbours at a mean 1.95 Å. One Zn has 4 N at 2.02 to 2.03 Å, and lies on a site of Ga, which in the perfect crystal has 4 neighbours at a mean 1.95 Å. The largest moments, in μB, are 4.04 on Fe, 0.19 on N, 0.15 on N and 0.15 on N.", "nearest_atoms_Å": ["Fe -0.80 0.46 -1.29", "Zn 0.80 -0.46 1.29", "N -0.87 0.50 0.63", "N -2.41 -0.47 -1.95", "N -0.80 2.33 -1.95", "N 0.82 -0.47 -1.95", "N 0.79 -2.37 0.63", "N 2.45 0.50 0.63", "N 0.79 -0.46 3.32"]}, "Bader_charges_and_volumes_in_HSE06": "Fe +1.60 e and 9.5 Å³; Zn +1.12 e and 10.4 Å³", "elastic_dipole_eV": {"HSE06": [3.1, 3.1, 4.9, 0.1, -0.2, 0.0], "DD-r²SCAN": [3.3, 3.3, 5.2, 0.1, -0.2, 0.0], "r²SCAN": [2.2, 2.2, 4.5, 0.1, -0.2, 0.0]}, "relaxation_volume_Å3": {"HSE06": 3.0, "DD-r²SCAN": 3.0, "r²SCAN": 2.4}, "relaxation_volume_with_the_Fermi_level_at_the_conduction_band_Å3": {"HSE06": -3.2, "DD-r²SCAN": -3.0, "r²SCAN": -3.3}, "slopes_of_the_formation_energy": {"meV_per_%_of_biaxial_strain": {"(0 0 1)": {"HSE06": -39, "DD-r²SCAN": -41, "r²SCAN": -23}}, "meV_per_%_of_strain_under_uniaxial_stress": {"[1 0 0], [1 1 0], [0 1 0]": {"HSE06": -13, "DD-r²SCAN": -14, "r²SCAN": -8}}}}], "levels": [{"transition": "(0/-1)", "notes": ["These charges' lowest forms are different centres, on unlike sites, along unlike axes or with their parts exchanged. So this level and its shifts hold only if the defect can move from one to the other."], "above_the_valence_band_eV": {"HSE06": 0.7, "DD-r²SCAN": 0.9, "r²SCAN": 0.65}, "growth_of_its_distance_from_the_valence_band_meV_per_GPa": {"HSE06": 7, "DD-r²SCAN": 6, "r²SCAN": 8}, "growth_of_its_distance_from_the_conduction_band_meV_per_GPa": {"HSE06": 32, "DD-r²SCAN": 31, "r²SCAN": 27}}], "agreement_of_the_methods": "Each of the defect's volumes and slopes has 3 methods. Of the 11 that aren't close to zero, they differ on the sign of 1 (the biaxial slope for the charge 0 on (0 0 1)), and their range is a median 27% of the largest size. They agree on the order of the charges' volumes.", "series_in_HSE06": {"hydrostatic_pressure": {"volume_change_%": [-1.5, 0.0, 1.5], "pressure_GPa": [3.09, 0.0, -2.88], "band_gap_eV": [3.341, 3.225, 3.11], "charge_0": {"change_in_formation_energy_meV": [34, 0, -36], "mean_distance_from_Zn_to_its_4_nearest_N_Å": [2.018, 2.03, 2.044], "mean_distance_from_Fe_to_its_4_nearest_N_Å": [1.912, 1.922, 1.933]}, "charge_-1": {"change_in_formation_energy_meV": [55, 0, -56], "mean_distance_from_Fe_to_its_4_nearest_N_Å": [1.955, 1.964, 1.974], "mean_distance_from_Zn_to_its_4_nearest_N_Å": [2.015, 2.027, 2.039]}, "(0/-1)_between_different_centres_above_the_valence_band_eV": [0.722, 0.7, 0.681]}, "biaxial_strain_on_(0 0 1)": {"strain_%": [-2.0, -1.0, 0.0, 1.0, 2.0], "stress_GPa": [-9.77, -4.71, 0.0, 4.37, 8.4], "volume_change_per_unit_strain": 1.52, "band_gap_eV": [3.321, 3.282, 3.225, 3.094, 2.944], "rise_of_the_valence_top_beyond_its_mean_slope_meV": [15, 4, 0, 62, 137], "charge_0": {"change_in_formation_energy_meV": [-14, 1, 0, -16, -47], "mean_distance_from_Zn_to_its_4_nearest_N_Å": [2.004, 2.017, 2.03, 2.045, 2.062], "mean_distance_from_Fe_to_its_4_nearest_N_Å": [1.902, 1.912, 1.922, 1.933, 1.944]}, "charge_-1": {"change_in_formation_energy_meV": [46, 31, 0, -104, -226], "mean_distance_from_Fe_to_its_4_nearest_N_Å": [1.943, 1.953, 1.964, 1.975, 1.986], "mean_distance_from_Zn_to_its_4_nearest_N_Å": [2.002, 2.014, 2.027, 2.041, 2.054]}, "(0/-1)_between_different_centres_above_the_valence_band_eV": [0.761, 0.73, 0.7, 0.613, 0.521]}, "uniaxial_stress_along_[1 0 0]_unless_another_is_named": {"strain_%": [-1.0, 0.0, 1.0], "stress_GPa": [-3.15, 0.0, 3.02], "volume_change_per_unit_strain": 0.52, "band_gap_eV": [3.206, 3.225, 3.166], "rise_of_the_valence_top_beyond_its_mean_slope_meV": [39, 0, 36], "charge_0": {"direction": ["[1 0 0]", null, "[0 1 0]"], "change_in_formation_energy_meV": [-39, 0, -27], "mean_distance_from_Zn_to_its_4_nearest_N_Å": [2.025, 2.03, 2.035], "mean_distance_from_Fe_to_its_4_nearest_N_Å": [1.92, 1.922, 1.926]}, "charge_-1": {"change_in_formation_energy_meV": [-28, 0, -51], "mean_distance_from_Fe_to_its_4_nearest_N_Å": [1.961, 1.964, 1.968], "mean_distance_from_Zn_to_its_4_nearest_N_Å": [2.023, 2.027, 2.032]}, "(0/-1)_between_different_centres_above_the_valence_band_eV": [0.711, 0.7, 0.677]}}, "run_times": ["HSE06 relaxation and search for lower states of the perfect supercell, in the DFT code (300 atoms): 44 s on one H100.", "HSE06 relaxation and search for lower states, in the DFT code, 2 runs (300 atoms): 56 to 63 s each on one H100.", "HSE06 relaxations and searches for lower states under strain of the perfect supercell, in the DFT code, 4 runs (300 atoms): 83 to 145 s each on one H200.", "HSE06 relaxations and searches for lower states under strain, in the DFT code, 2 runs (300 atoms): 310 to 406 s each on one H100.", "DD-r²SCAN relaxation and search for lower states of the perfect supercell, in the DFT code (300 atoms): 58 s on one H200.", "DD-r²SCAN relaxation and search for lower states, in the DFT code, 2 runs (300 atoms): 60 to 89 s each on one H100.", "r²SCAN relaxation and search for lower states of the perfect supercell, in the DFT code (300 atoms): 103 s on 32 vCPUs (AMD EPYC).", "r²SCAN relaxation and search for lower states, in the DFT code, 2 runs (300 atoms): 224 to 278 s each on 32 vCPUs (AMD EPYC 9755)."]}